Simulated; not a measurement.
{"film": "amorphous In–Ga–Mg oxide (In:Ga:Mg = 1:1:1)", "defect": "an oxygen vacancy", "series": "Oxygen vacancies in amorphous In–Ga–Mg oxide (In:Ga:Mg = 1:1:1), from site to site", "method": "Plane-wave PAW DFT in our DFT code, at the one k-point (¼, ¼, ¼) and at the film's own fixed lattice. r²SCAN found the structures, with the middle of a smooth cutoff at 330 eV in the searches and then at 540 eV. HSE06, DD-PBE0 and HISS are single points at those structures, at 510 eV. DD-PBE0 has 1/ε∞ = 0.3 of exact exchange, by the film's calculated ε∞, and HISS is a double range-separated hybrid. An even number of electrons was relaxed without spin, and then tested for a lower magnetic state in r²SCAN, but in the hybrids only at saddles with a narrow gap. \"HSE06, relaxed\" is no single point, but has each structure converged again in HSE06. At each charge DFT relaxed starting structures about the site, and for a full shell that stayed there a learned potential proposed more. The lowest form at the site was taken, which needn't be the lowest in the cell. Where hops were searched, it then settled, step by step, into any lower minimum that it reaches with its electrons kept, either over less than 0.2 eV or, if that minimum is no hop away, by a way no higher than its lowest hop. Values are for the settled form unless they say otherwise. A vacancy lies at that O site of the perfect film which is left over when all O are matched to those by the least movement, so it can move while trapped electrons stay on some of the same metals. An ionised one often settles at another site, and its main level then includes that move. Annealing, which wasn't done, would let an ionised one find lower sites and the glass close up further about it, and so raise its levels. Where no other start held two electrons, some moved metals or an O by 1 to 3 Å to make room for them, and how fast such a form arises is unknown. A hop moves an O or H by over 1.5 Å to another site, or changes what an H is bonded to. It keeps any trapped electrons at every minimum and saddle on its way, and in r²SCAN has a barrier back of at least 0.15 eV. Its barrier is r²SCAN's highest saddle over the start, with no zero-point energy or correction for images. Where it has several, those within 0.1 eV of that one were tested too, and some lower ones, as where its prefactor is large. Its rate adds the waiting time over any of them that lengthens the wait by a quarter or more in some method. An untested one may still be the slowest. A rate is along that one way, and counts no time in any minimum but the start. A hop's end may fall further. A single hop may be undone, so these aren't the activation energies of diffusion. Climbing-image nudged elastic bands (NEBs) ran towards the likeliest neighbouring minima. A saddle was sought at each hump, and any that converged was relaxed down both sides, until saddles, or NEBs with no hump, joined the two ends, or a few rounds had run. The lowest hops found are given, with each sort of end in turn. Rates are from harmonic transition-state theory with quantum modes and no thermal expansion, times Skodje and Truhlar's tunnelling factor for a parabolic barrier. A prefactor is one saddle's rate divided by exp(−barrier/kT), so it includes the zero-point energy, which the barrier leaves out. Every method's rate has r²SCAN's prefactor, in which any other mode within 15 cm⁻¹ of zero counts as 15. The modes are the whole cell's, at the lower cutoff. Structures and charges are r²SCAN's. A metal counts as bonded to O and to H within 2.65 and 2.45 Å for In, 2.35 and 2.2 Å for Ga and 2.65 and 2.45 Å for Mg. A bond to O is broken or made if it passes that by 0.15 Å on both sides. Coordinates are in Å from the O, the vacant site, the H or the middle of two H.", "film's_making": "The film is modelled by 6 cubic and periodic cells of 154 atoms, with no surface and no hydrogen of their own. They're fully oxidised (In at +3, Ga at +3, Mg at +2), so no cation dopes them, and they have no carriers. A learned potential cooled each from a melt, at 30 K/ps from 1,900 to 700 K, at no pressure. Its cations began mixed at random, and cells so small can't show whether they would separate. r²SCAN relaxed the cells to zero pressure, though a cube keeps a shear stress, mostly of 1 to 2 GPa, and aged them: it put a vacancy (neutral, and +2) or a proton at each O, or a hydride beside each metal atom, relaxed, undid that and relaxed again, and kept forms that were over 0.04 eV lower with no O–O or metal–metal bond. A wider search can still find lower ones. A sputtered or ALD film isn't made so, and its structure may differ.", "known_errors": "A random sample of defects was repeated, across some tens of amorphous oxides of In or Sn with various other cations. At the same structures, 55 r²SCAN barriers differed in VASP by 0.04 eV (root mean square; 5% of their mean). Against the RPA at the same structures, 227 barriers differed by 14% of their mean in r²SCAN, 8% in HSE06, 7% in DD-PBE0 and 18% in HISS (root mean squares). On average r²SCAN's were 7% lower, and HISS's 7% higher. The following tests are of the same methods in amorphous In–Ga–Zn oxides, and not in this film. At 34 sites r²SCAN's search was repeated with twice the effort and another seed. Of their 50 lowest barriers, 37 stayed within 0.05 eV. The rest moved by a median of 24%, and three several-fold, mostly as the defect began in another form. At the full cutoff and with opposite finite differences, 12 hops' r²SCAN prefactors moved by 0.08 of a decade (root mean square; 20%), but the harmonic approximation itself wasn't tested. Converged again in cells eight times as large, in r²SCAN at the lower cutoff, 61 barriers moved by 0.10 eV (root mean square; 12% of their mean), and most where the defect rearranges the film widely. Nine more had saddles whose filled level lay over r²SCAN's conduction edge or within 0.3 eV of it, and at least four of those ionised. Even with their electrons kept at the defect, the nine fell by 25% on average (17% in HSE06 at those structures), and two by over 75%. ", "lab_check": "Nothing that this method gives for defects in this film has been checked against measurements. Against six measured amorphous oxides with Sn or Mg, HSE06's gaps were on average 31% too narrow, and HISS's and DD-PBE0's 12 and 15% off (root mean squares). What follows is of the same method in oxides of In, Ga and Zn alone. We found no measured barrier or rate that is known to be this defect's, so these values are unchecked. Models of films' anneals and transistors' drift that were built on like calculations have missed their tests against measurements.", "cell": {"atoms": "In22 Ga22 Mg22 O88", "side_Å": 12.36, "film's_density_g/cm³": 5.2}, "site": "cell 3, site 128 (In3Mg), an O that was chosen at random, apart from its cell's others", "charges": [{"charge": "+2", "start": {"vacant_O_site_in_the_perfect_film,_which_isn't_the_chosen_one": {"its_metals_(and_how_many_O_each_has)": "In at 2.04 Å (5 O), In at 2.21 Å (6 O), In at 2.25 Å (5 O), In at 2.31 Å (6 O)", "Bader_charge_e": -1.27, "electron's_potential_energy_over_the_mean_at_O_eV": 0.14}}, "search": "19 relaxations at neighbouring places, 45 NEBs and 47 saddles", "hops": [{"hop": "the vacancy moves", "saddles_on_the_way": 4, "at_the_highest": "a rearrangement on the way", "film's_change": {"furthest_move": "O by 2.12 Å", "move_over_0.5_Å": "3 O, 1 In and 1 Ga", "bonds_broken": "3 In–O and 1 Ga–O", "bonds_made": "5 In–O and 1 Ga–O"}, "saddle": {"its_unstable_mode_moves_most": "O", "moving_O's_metals": "Mg at 2.00 Å (5 O), Mg at 2.01 Å (5 O), In at 2.10 Å (5 O)", "atoms_within_3.5_Å_of_the_moving_O_xyz": "O 0.00 0.00 0.00; Mg -1.21 -0.36 -1.55; Mg -1.35 0.10 1.49; In 2.06 -0.18 0.35; Ga 0.43 2.23 -0.97; O 1.73 1.98 0.38; O -1.35 1.87 -1.50; O -1.07 -2.55 -1.01; O -1.41 2.13 1.56; O 1.85 -1.91 1.50; O -3.02 -0.33 0.42; O -0.02 -0.39 -3.15; In 0.67 -3.20 0.27; O -0.69 -1.22 3.05; O 3.07 -0.48 -1.49", "imaginary_wavenumber_cm⁻¹": 88}, "end": {"metals_about_the_emptied_site": "In3Mg"}, "end_over_the_start_eV": {"r²SCAN": 0.23, "HSE06": 0.16, "DD-PBE0": 0.11, "HISS": 0.05, "HSE06, relaxed": 0.16}, "barrier_eV": {"r²SCAN": 0.42, "HSE06": 0.37, "DD-PBE0": 0.34, "HISS": 0.34, "HSE06, relaxed": 0.38}, "barrier's_range_across_methods": {"eV": 0.08, "percent_of_their_mean": 22}, "zero-point_change_eV": 0.03, "other_saddles_that_slow_it": [{"over_r²SCAN's_highest_eV": {"r²SCAN": -0.01, "HSE06": -0.01, "DD-PBE0": -0.01, "HISS": -0.01}, "imaginary_wavenumber_cm⁻¹": 102, "zero-point_change_eV": 0.03, "prefactor_THz": {"100 °C": 1.9, "250 °C": 2.4, "400 °C": 2.6}}], "rates": {"100 °C": {"prefactor_THz": 3.1, "log10_of_the_rate_per_second": {"r²SCAN": 6.6, "HSE06": 7.2, "DD-PBE0": 7.5, "HISS": 7.6, "HSE06, relaxed": 7.0}, "range_in_decades": 1.0}, "250 °C": {"prefactor_THz": 3.8, "log10_of_the_rate_per_second": {"r²SCAN": 8.2, "HSE06": 8.7, "DD-PBE0": 8.9, "HISS": 9.0, "HSE06, relaxed": 8.6}, "range_in_decades": 0.7}, "400 °C": {"prefactor_THz": 4.2, "log10_of_the_rate_per_second": {"r²SCAN": 9.2, "HSE06": 9.5, "DD-PBE0": 9.7, "HISS": 9.7, "HSE06, relaxed": 9.4}, "range_in_decades": 0.6}}, "notes": ["Its rates count the other saddle given too, while the barrier and the prefactor beside them are those of r²SCAN's highest alone. A height over it is from single points at both saddles, as the search left them, with spin tested only at a narrow gap. Relaxed HSE06 takes HSE06's."]}, {"hop": "the vacancy moves", "saddles_on_the_way": 1, "film's_change": {"furthest_move": "O by 2.50 Å", "move_over_0.5_Å": "2 O and 2 In", "bonds_broken": "3 In–O and 1 Mg–O", "bonds_made": "6 In–O and 1 Mg–O"}, "saddle": {"its_unstable_mode_moves_most": "O", "moving_O's_metals": "In at 2.07 Å (5 O), In at 2.14 Å (5 O), In at 2.28 Å (6 O)", "atoms_within_3.5_Å_of_the_moving_O_xyz": "O 0.00 0.00 0.00; In -1.89 -0.81 -0.19; In -0.35 2.11 0.07; In 1.54 -1.68 -0.01; O -0.51 -2.44 -0.61; O 2.76 0.22 -0.35; O 0.84 2.18 -1.68; O -2.39 1.67 0.07; Mg 0.36 -0.82 -2.80; O 2.32 -1.33 1.90; Ga 2.45 1.26 -1.82; O 1.28 2.81 1.25; In 2.87 1.30 1.37", "imaginary_wavenumber_cm⁻¹": 116}, "end": {"metals_about_the_emptied_site": "In3"}, "end_over_the_start_eV": {"r²SCAN": -0.09, "HSE06": -0.03, "DD-PBE0": -0.03, "HISS": 0.0, "HSE06, relaxed": -0.05}, "barrier_eV": {"r²SCAN": 0.86, "HSE06": 0.95, "DD-PBE0": 0.98, "HISS": 1.07, "HSE06, relaxed": 0.96}, "barrier's_range_across_methods": {"eV": 0.2, "percent_of_their_mean": 21}, "zero-point_change_eV": -0.04, "rates": {"100 °C": {"prefactor_THz": 22.0, "log10_of_the_rate_per_second": {"r²SCAN": 1.7, "HSE06": 0.6, "DD-PBE0": 0.1, "HISS": -1.1, "HSE06, relaxed": 0.4}, "range_in_decades": 2.7}, "250 °C": {"prefactor_THz": 19.0, "log10_of_the_rate_per_second": {"r²SCAN": 5.0, "HSE06": 4.2, "DD-PBE0": 3.8, "HISS": 3.0, "HSE06, relaxed": 4.1}, "range_in_decades": 2.0}, "400 °C": {"prefactor_THz": 18.0, "log10_of_the_rate_per_second": {"r²SCAN": 6.8, "HSE06": 6.2, "DD-PBE0": 5.9, "HISS": 5.3, "HSE06, relaxed": 6.1}, "range_in_decades": 1.5}}}, {"hop": "the vacancy moves", "saddles_on_the_way": 1, "film's_change": {"furthest_move": "O by 2.48 Å", "move_over_0.5_Å": "3 O", "bonds_broken": "2 In–O and 1 Mg–O", "bonds_made": "3 In–O, 1 Ga–O and 1 Mg–O"}, "saddle": {"its_unstable_mode_moves_most": "O", "moving_O's_metals": "In at 2.05 Å (5 O), In at 2.60 Å (6 O), In at 2.63 Å (5 O)", "atoms_within_3.5_Å_of_the_moving_O_xyz": "O 0.00 0.00 0.00; In 0.09 -1.50 1.40; In 2.06 0.79 -1.38; In 0.01 -2.03 -1.68; In -1.43 2.00 -1.14; O 2.01 -1.38 -1.23; In 1.13 1.91 1.63; O 0.35 1.71 -2.18; O -2.84 0.92 0.00; O 2.83 1.27 0.49; O -2.07 -2.15 1.05; O -0.20 3.13 0.44; O 0.33 -3.22 0.10; In -3.08 -1.11 -0.42; O 2.21 -1.85 1.83", "imaginary_wavenumber_cm⁻¹": 194}, "end": {"metals_about_the_emptied_site": "In2Mg"}, "end_over_the_start_eV": {"r²SCAN": 0.44, "HSE06": 0.55, "DD-PBE0": 0.59, "HISS": 0.67, "HSE06, relaxed": 0.55}, "barrier_eV": {"r²SCAN": 0.98, "HSE06": 1.19, "DD-PBE0": 1.27, "HISS": 1.45, "HSE06, relaxed": 1.19}, "barrier's_range_across_methods": {"eV": 0.47, "percent_of_their_mean": 39}, "zero-point_change_eV": -0.1, "rates": {"100 °C": {"prefactor_THz": 290.0, "log10_of_the_rate_per_second": {"r²SCAN": 1.3, "HSE06": -1.6, "DD-PBE0": -2.7, "HISS": -5.1, "HSE06, relaxed": -1.6}, "range_in_decades": 6.3}, "250 °C": {"prefactor_THz": 190.0, "log10_of_the_rate_per_second": {"r²SCAN": 4.9, "HSE06": 2.8, "DD-PBE0": 2.0, "HISS": 0.4, "HSE06, relaxed": 2.8}, "range_in_decades": 4.5}, "400 °C": {"prefactor_THz": 160.0, "log10_of_the_rate_per_second": {"r²SCAN": 6.9, "HSE06": 5.3, "DD-PBE0": 4.7, "HISS": 3.4, "HSE06, relaxed": 5.3}, "range_in_decades": 3.5}}}], "notes": ["It also shifts to and from a neighbouring place, over less than 0.2 eV and with too low a barrier back to count as a hop."]}, {"charge": "0", "start": {"vacant_O_site_in_the_perfect_film": {"its_metals_(and_how_many_O_each_has)": "In at 2.09 Å (6 O), Mg at 2.12 Å (5 O), In at 2.19 Å (6 O), In at 2.27 Å (6 O)", "Bader_charge_e": -1.36, "electron's_potential_energy_over_the_mean_at_O_eV": 0.28}, "trapped_electrons": {"of_the_highest_filled_level": "In with 4 O has 25% (and gains 0.76 e), In with 5 O has 12% (and gains 0.36 e)", "closest_of_those_metals": "In–In at 3.00 Å, against 3.38 in the perfect film"}}, "search": "13 relaxations at neighbouring places, 12 NEBs and 13 saddles", "ionising": "It can give electrons to the conduction band. In r²SCAN the lowest such way found has its top 0.21 eV over the start. That is only an upper bound, and has no rate, since the band lies well over its true edge at this k-point. That way is lower than any hop that was found at this charge, so in r²SCAN it would probably ionise first.", "hops": [{"hop": "the vacancy moves", "saddles_on_the_way": 1, "film's_change": {"furthest_move": "O by 3.53 Å", "move_over_0.5_Å": "1 O and 1 Mg", "bonds_broken": "2 In–O and 1 Mg–O", "bonds_made": "2 In–O and 2 Mg–O"}, "saddle": {"its_unstable_mode_moves_most": "O", "moving_O's_metals": "In at 2.06 Å (5 O), In at 2.16 Å (5 O), In at 2.26 Å (5 O), In at 2.64 Å (6 O)", "atoms_within_3.5_Å_of_the_moving_O_xyz": "O 0.00 0.00 0.00; In 1.63 -1.10 0.58; In -0.11 2.06 -0.63; In -1.59 -0.84 -1.37; O -2.08 1.19 -0.57; O 0.47 -1.00 2.39; In -1.55 -1.13 1.82; O 1.22 0.41 -2.50; O 3.23 0.27 0.04; O 2.45 -2.01 -1.21; Ga 1.48 -1.42 -2.71; O 1.98 2.72 -0.60; Mg 0.56 0.67 3.35"}, "end": {"trapped_electrons": {"of_the_highest_filled_level": "In with 4 O has 25% (and gains 0.75 e), In with 5 O has 13% (and gains 0.39 e)", "closest_of_those_metals": "In–In at 3.04 Å, against 3.48 in the perfect film"}, "metals_about_the_emptied_site": "In3Mg"}, "end_over_the_start_eV": {"r²SCAN": -0.25, "HSE06": -0.26, "DD-PBE0": -0.27, "HISS": -0.3, "HSE06, relaxed": -0.26}, "barrier_eV": {"r²SCAN": 1.68, "HSE06": 1.87, "DD-PBE0": 2.01, "HISS": 2.2, "HSE06, relaxed": 1.9}, "barrier's_range_across_methods": {"eV": 0.52, "percent_of_their_mean": 27}, "notes": ["At the saddle, in r²SCAN and relaxed HSE06, the highest filled level lies over the conduction edge or within 0.3 eV of it, so in a larger cell the band may take its electrons.", "It has no rates, as the start or the saddle has another imaginary mode, or the saddle none."]}], "notes": ["The search went on past any minimum in which its electrons stayed on the same two metals, or in the same lone pair of a Sn, Sb or Ge, and counted that as its own site."]}], "note_on_the_runs": "A run of rough relaxations has up to four, with the time of all and the steps of the longest.", "run_times": ["rough r²SCAN relaxations of a search, in our DFT code, 10 runs (153 atoms): 102 to 1,095 s each on 4 vCPUs (AMD EPYC, AMD EPYC 9755, Intel Xeon).", "rough r²SCAN bands, with their saddles and descents, in our DFT code, 57 runs (153 atoms): 108 to 5,531 s each on 4 vCPUs (AMD EPYC, AMD EPYC 9755, Intel Xeon).", "r²SCAN saddle search and single point, in our DFT code, 5 runs (153 atoms): 150 to 429 s each on 8 vCPUs (AMD EPYC, Intel Xeon).", "single points in HSE06, DD-PBE0, HISS, with the search for lower states, in our DFT code, 8 runs (153 atoms): 35 to 95 s each on one H100.", "HSE06 saddle search and single point, in our DFT code, 4 runs (153 atoms): 27 to 34 s each on one H100.", "r²SCAN relaxation and single point, in our DFT code, 4 runs (153 atoms): 125 to 186 s each on 8 vCPUs (AMD EPYC).", "HSE06 relaxation and single point, in our DFT code, 4 runs (153 atoms): 20 to 23 s each on one H100.", "the whole cell's rough r²SCAN force constants, by finite differences, in our DFT code, 7 runs (153 atoms): 140 to 167 s each on one H100.", "single points in r²SCAN, HSE06, DD-PBE0, HISS, with the search for lower states, in our DFT code, 2 runs (153 atoms): 41 to 46 s each on one H100."]}